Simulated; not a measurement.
{"material": "Cmcm HfGe₂(010) on Pm-3m PbTiO₃(110)", "family": "metals on semiconductors and insulators", "design": {"substrate": "PbTiO3 Pm-3m", "film": "HfGe2", "fit": 1}, "method": "One abrupt interface between two stoichiometric slabs in vacuum, at 0 K, with the film strained to the substrate. Indices are on the axes of each space group's standard setting. Each crystal was relaxed beforehand in r²SCAN+rVV10 in VASP. The learned potential PET-MAD ranked its faces and endings, and with D3 chose the arrangement, and but for magnetic metals and some other magnets set the film's thinning and inner displacements and each slab's far face, which DFT holds as they are. r²SCAN+rVV10 in our DFT code (PAW, 480 eV, dipole correction) relaxed up to 6 Å on each side of the interface, and the same atoms of each slab alone, for up to three pairs of endings. The values are those of the pair with the highest work of separation less the cost of its two cuts, which is the potential's less what the bare slabs gain in DFT. Band edges are those of the unstrained bulk crystals in HSE06, plus any spin–orbit shift from r²SCAN in VASP, lined up by the atoms' potentials in each slab's middle, and followed to the interface along any field there.", "check_against_measurements": {"summary": "The barriers were compared with published measurements on 249 pairs, whatever face was measured and with a pair's two barriers related by its measured gap, and were 0.45 eV off for electrons and 0.53 for holes (root mean square), with the largest misses on wide gaps. Their differences between two substrates under one metal beat predicting none, though for electrons only narrowly without the gaps of over 5 eV, but those between two metals on one substrate didn't: they were 0.44 eV off against 0.38, though 70% of those measured at 0.2 eV or more had the right sign. The works were compared with those of 62 pairs, mostly from liquid drops on ceramics or glass and then raised by 28% (the median by which the solid metals' calculated surface energies exceed their liquids' measured surface tensions), and were 0.76 J/m² too high on average, most of all on nitrides, SiC and diamond, and their differences were worse than predicting none (1.04 against 0.54 J/m²). The dipole is unchecked. Where two metals' barriers were calculated to differ by 0.65 eV or more, the measured difference was typically a third of that, so a ranking of metals is the calculation's, and may not hold in real contacts. The 25 electron barriers that were calculated at 0.6 eV or less, with 1.5 eV or more for holes, were 0.5 eV too low on average. About a fifth of the library was added after this comparison: most of its magnets, ordered alloys and semimetals, every crystal of over 24 atoms, and those with Pr, Nd or a noble gas. Eleven electron barriers with those metals, seven of them Cr's, were then 0.77 eV off, or 0.43 without Cr on BN, which was 2.2 eV too low. Three more were stopped unfinished.", "properties": {"electron barrier": {"bar": "missed, with an error in a change of substrate of 0.63 eV, against a bar of 0.40 and 1.31 for predicting no change", "least_change_taken_as_resolved": "0.65 eV"}, "hole barrier": {"bar": "missed, with an error in a change of substrate of 0.80 eV, against a bar of 0.40 and 1.71 for predicting no change", "least_change_taken_as_resolved": "0.8 eV"}}, "failed": {"a barrier's change between two metals on one substrate": "an error of 0.44 eV, against a bar of 0.40 and 0.38 for predicting no change", "work of separation": "an error in a change of 1.04 J/m², against a bar of 0.45 and 0.54 for predicting no change"}}, "known_limit": "Against measurements of liquid metals on crystals with a gap, this method's works of separation did worse than predicting no change. They are those of ideal, clean faces, and can be many times the measured ones, above all on diamond, SiC and nitrides.", "warnings": ["Nothing tests how far the two crystals would react in time, or whether this interface could be grown. Other faces, endings or oxygen contents can give very different values."], "caution": "Some of these results are doubtful; see the notes after them.", "substrate": {"formula": "PbTiO3", "space_group": "Pm-3m", "lattice_lengths_A": [3.93, 3.93, 3.93], "face": "(110)", "cells_in_the_ending": 1, "outer_planes_before_relaxing": "O, PbTiO at 1.4 Å, O₂ at 2.8 Å (the cut goes through a plane of O₂, and leaves it partly filled, with O)", "on_the_relaxed_bare_face": "each element's outermost atom lies at a depth of 0.0 Å for Pb, 0.1 Å for O and 1.7 Å for Ti", "hse06_gap_eV": 2.71, "r2scan_rvv10_gap_without_spin_orbit_coupling_eV": 1.91, "spin_orbit_coupling_included": true, "bare_ionisation_energy_eV": 5.82, "bare_electron_affinity_eV": 3.12}, "film": {"formula": "HfGe2", "space_group": "Cmcm", "lattice_lengths_A": [3.78, 14.938, 3.733], "face": "(010)", "cells_in_the_ending": 1, "outer_planes_before_relaxing": "Hf, Ge at 0.7 Å, Ge at 2.5 Å", "on_the_relaxed_bare_face": "each element's outermost atom lies at a depth of 0.0 Å for Ge and 0.2 Å for Hf", "note": "The lattice lengths are the unstrained crystal's, and the bare levels the strained film's.", "bare_work_function_eV": 3.76}, "fit": "3 cells of HfGe₂(010) on 2 of PbTiO₃(110), with [100] along [001], in 43.7 Å² and 106 atoms; the film is strained by +4.0% and −0.8% in the plane and −1.2% along its normal", "values": {"electron_barrier_eV": 0.29, "hole_barrier_eV": 2.42, "work_of_separation_J_per_m2": 2.32, "shortest_distance_across_A": 1.93, "interface_dipole_eV": 0.35}, "standard_errors": {"electron_barrier_eV": 0.2, "hole_barrier_eV": 0.2, "interface_dipole_eV": 0.2}, "definitions": {"electron_barrier_eV": "The substrate's conduction edge less the Fermi level.", "hole_barrier_eV": "The Fermi level less the substrate's valence edge.", "work_of_separation_J_per_m2": "The energy to part the interface into two relaxed slabs, with the film still strained.", "shortest_distance_across_A": "The shortest distance between an atom of the substrate and one of the film.", "interface_dipole_eV": "How far joining raises the film's levels against the substrate's, from where a common vacuum level puts them.", "standard_errors": "Rough allowances for tied endings, a field in a slab, charge in r²SCAN's bands or a semimetal's gap on the k-mesh. They aren't statistical, and leave out the method's own error."}, "search": ["the learned potential PET-MAD, with D3's dispersion, relaxed 32 placings of 2 pairs of endings, and has a work of separation of 1.97 J/m² for this one", "PbTiO₃ ends, before relaxing and in one cell of its face, in O, PbTiO at 1.4 Å, O₂ at 2.8 Å (the cut goes through a plane of O₂, and leaves it partly filled, with O)", "HfGe₂ ends, before relaxing and in one cell of its face, in Hf, Ge at 0.7 Å, Ge at 2.5 Å"], "other_endings": ["in the same DFT with HfGe₂ ending in Ge₂, Hf at 2.2 Å, Ge at 2.9 Å, which ranks 1.29 J/m² behind: electron barrier 0.35 eV, hole barrier 2.36 eV, dipole +1.67 eV and work of separation 1.00 J/m², with a bare work function of 5.13 eV for HfGe₂ and Ge–O nearest across (its joined cell's furthest atom, of O, moved 0.86 Å; less sure, for charge in r²SCAN's own bands and a rearranged bare slab)"], "bonding": "shortest distance across 1.93 Å (Hf–O, the film's atom first); contacts within 1.17 times their covalent radii and 0.7 Å of both atoms' shortest: Hf–O 4.6 per nm² at 1.93 Å, Hf–Pb 4.6 per nm² at 3.23–3.36 Å", "structure": {"cell_A": [[3.93, 0.0, 0.0], [0.0, 11.115, 0.0], [0.0, 0.0, 48.0]], "symbols": "O Pb Ti O O O Pb Ti O O O Pb Ti O O O Pb Ti O O O Pb Ti O O O Pb Ti O O O Pb Ti O O O Pb Ti O O O Pb Ti O O O Pb Ti O O O Pb Ti O O O Pb Ti O O O Pb Ti O O O Pb Ti O O Ge Ge Hf Ge Ge Hf Ge Ge Hf Ge Ge Hf Ge Ge Hf Ge Ge Hf Ge Ge Hf Ge Ge Hf Ge Ge Hf Ge Ge Hf Ge Ge Hf Ge Ge Hf", "substrate_atoms": 70, "positions_from_the_learned_potential_A": [[1.98, 3.83, 7.1], [0.02, 10.51, 7.55], [1.98, 2.84, 8.73], [0.01, 2.86, 8.55], [1.97, 1.23, 9.71], [1.96, 4.08, 10.0], [0.04, 3.03, 11.42], [2.05, 0.15, 11.21], [3.92, 11.07, 11.34], [1.96, 4.17, 12.66], [1.96, 1.39, 12.66], [0.0, 0.0, 14.05], [1.96, 2.78, 14.05], [0.0, 2.78, 14.05], [1.96, 1.39, 15.44], [1.96, 4.17, 15.44], [0.0, 2.78, 16.83], [1.96, 0.0, 16.83], [0.0, 0.0, 16.83], [1.96, 4.17, 18.22], [1.96, 1.39, 18.22], [0.0, 0.0, 19.61], [1.96, 2.78, 19.61], [0.0, 2.78, 19.61], [1.91, 1.41, 21.01], [1.92, 4.16, 21.05], [0.14, 2.66, 22.29], [2.03, 0.01, 22.5], [3.88, 11.1, 22.31], [1.89, 4.2, 23.9], [1.89, 1.42, 23.73], [3.91, 11.1, 26.0], [2.07, 2.8, 25.03], [3.87, 2.6, 25.24], [1.85, 3.97, 26.61], [1.98, 9.39, 7.1], [0.02, 4.95, 7.55], [1.98, 8.39, 8.73], [0.01, 8.41, 8.55], [1.97, 6.78, 9.71], [1.96, 9.64, 10.0], [0.04, 8.59, 11.42], [2.05, 5.71, 11.21], [3.92, 5.51, 11.34], [1.96, 9.73, 12.66], [1.96, 6.95, 12.66], [0.0, 5.56, 14.05], [1.96, 8.34, 14.05], [0.0, 8.34, 14.05], [1.96, 6.95, 15.44], [1.96, 9.73, 15.44], [0.0, 8.34, 16.83], [1.96, 5.56, 16.83], [0.0, 5.56, 16.83], [1.96, 9.73, 18.22], [1.96, 6.95, 18.22], [0.0, 5.56, 19.61], [1.96, 8.34, 19.61], [0.0, 8.34, 19.61], [1.93, 6.92, 21.03], [1.91, 9.68, 21.02], [0.12, 8.5, 22.29], [2.07, 5.56, 22.35], [3.88, 5.54, 22.45], [1.89, 9.69, 23.73], [1.89, 6.9, 23.89], [0.33, 5.55, 25.4], [2.06, 8.31, 25.02], [3.86, 8.51, 25.24], [1.85, 7.14, 26.6], [3.83, 3.7, 40.81], [1.86, 5.55, 40.9], [3.83, 5.55, 38.57], [1.87, 3.69, 38.29], [1.87, 5.55, 36.36], [3.84, 3.7, 35.71], [1.87, 3.69, 33.58], [3.84, 5.55, 33.56], [1.87, 5.55, 31.45], [3.84, 3.65, 30.75], [3.83, 5.54, 29.03], [1.87, 3.68, 28.52], [3.83, 7.4, 40.81], [1.86, 9.25, 40.9], [3.83, 9.25, 38.57], [1.87, 7.4, 38.29], [1.87, 9.25, 36.36], [3.84, 7.4, 35.71], [1.87, 7.4, 33.58], [3.84, 9.25, 33.56], [1.87, 9.26, 31.46], [3.84, 7.45, 30.75], [3.84, 9.26, 28.67], [1.87, 7.41, 28.52], [3.83, 11.11, 40.81], [1.86, 1.84, 40.9], [3.83, 1.84, 38.57], [1.87, 11.1, 38.29], [1.87, 1.84, 36.36], [3.84, 11.1, 35.71], [1.87, 11.1, 33.58], [3.84, 1.84, 33.56], [1.87, 1.83, 31.46], [3.84, 11.1, 30.65], [3.84, 1.83, 28.67], [1.88, 11.1, 28.63]], "relaxed_positions_A": [[1.98, 3.83, 7.1], [0.02, 10.51, 7.55], [1.98, 2.84, 8.73], [0.01, 2.86, 8.55], [1.97, 1.23, 9.71], [1.96, 4.08, 10.0], [0.04, 3.03, 11.42], [2.05, 0.15, 11.21], [3.92, 11.07, 11.34], [1.96, 4.17, 12.66], [1.96, 1.39, 12.66], [0.0, 0.0, 14.05], [1.96, 2.78, 14.05], [0.0, 2.78, 14.05], [1.96, 1.39, 15.44], [1.96, 4.17, 15.44], [0.0, 2.78, 16.83], [1.96, 0.0, 16.83], [0.0, 0.0, 16.83], [1.96, 4.17, 18.22], [1.96, 1.39, 18.22], [0.0, 0.0, 19.61], [1.96, 2.78, 19.61], [0.0, 2.78, 19.61], [1.92, 1.41, 21.0], [1.93, 4.17, 21.03], [0.13, 2.67, 22.32], [2.03, 0.01, 22.48], [3.88, 11.11, 22.3], [1.88, 4.19, 23.86], [1.89, 1.41, 23.73], [3.96, 11.11, 25.95], [2.06, 2.8, 25.02], [3.87, 2.62, 25.21], [1.85, 4.01, 26.56], [1.98, 9.39, 7.1], [0.02, 4.95, 7.55], [1.98, 8.39, 8.73], [0.01, 8.41, 8.55], [1.97, 6.78, 9.71], [1.96, 9.64, 10.0], [0.04, 8.59, 11.42], [2.05, 5.71, 11.21], [3.92, 5.51, 11.34], [1.96, 9.73, 12.66], [1.96, 6.95, 12.66], [0.0, 5.56, 14.05], [1.96, 8.34, 14.05], [0.0, 8.34, 14.05], [1.96, 6.95, 15.44], [1.96, 9.73, 15.44], [0.0, 8.34, 16.83], [1.96, 5.56, 16.83], [0.0, 5.56, 16.83], [1.96, 9.73, 18.22], [1.96, 6.95, 18.22], [0.0, 5.56, 19.61], [1.96, 8.34, 19.61], [0.0, 8.34, 19.61], [1.93, 6.93, 21.02], [1.92, 9.69, 21.0], [0.12, 8.48, 22.32], [2.07, 5.56, 22.35], [3.88, 5.55, 22.43], [1.89, 9.7, 23.73], [1.88, 6.92, 23.86], [0.29, 5.56, 25.41], [2.06, 8.31, 25.02], [3.87, 8.49, 25.21], [1.85, 7.1, 26.56], [3.84, 3.7, 40.84], [1.87, 5.55, 40.93], [3.84, 5.55, 38.59], [1.88, 3.7, 38.32], [1.88, 5.55, 36.39], [3.85, 3.7, 35.73], [1.88, 3.7, 33.6], [3.85, 5.55, 33.58], [1.89, 5.55, 31.44], [3.85, 3.65, 30.79], [3.85, 5.55, 29.02], [1.88, 3.68, 28.47], [3.84, 7.41, 40.84], [1.87, 9.26, 40.93], [3.84, 9.26, 38.59], [1.88, 7.4, 38.32], [1.88, 9.26, 36.39], [3.85, 7.4, 35.73], [1.88, 7.4, 33.6], [3.85, 9.25, 33.58], [1.89, 9.27, 31.45], [3.85, 7.45, 30.79], [3.85, 9.27, 28.6], [1.88, 7.42, 28.46], [3.84, 11.11, 40.84], [1.87, 1.85, 40.93], [3.84, 1.85, 38.59], [1.88, 11.11, 38.32], [1.88, 1.85, 36.39], [3.85, 11.11, 35.73], [1.88, 11.11, 33.6], [3.85, 1.85, 33.58], [1.89, 1.83, 31.45], [3.85, 11.11, 30.64], [3.85, 1.83, 28.6], [1.89, 11.11, 28.59]], "largest_force_eV_per_A": 0.047}, "notes_on_the_results": {"warnings": ["PbTiO₃'s bare levels, and so the dipole, are those of its partly filled plane, and may be far from a real surface's. So may the line-up, where the crystals hardly bond.", "The Fermi level has reached r²SCAN's own conduction band, whose carriers hold it back, so the barriers are less sure. The edges are read just behind the relaxed atoms.", "The joined cell has rearranged, moving an atom of O in PbTiO₃ by 2.6 Å, and another search could end elsewhere.", "Alone, the slab of PbTiO₃ has rearranged, moving an atom of O by 2.0 Å. Its bare levels are that slab's, and the work is measured against it."]}, "run_times": ["structure search with the learned potential PET-MAD and D3 (106 atoms): 309 s on 16 vCPUs (Intel Xeon).", "r²SCAN+rVV10 potentials and edges of a bulk crystal in our DFT code (5 atoms): 7 s on 16 vCPUs (AMD EPYC).", "HSE06 band edges of a bulk crystal in our DFT code (5 atoms): 5 s on 16 vCPUs (AMD EPYC).", "r²SCAN+rVV10 relaxation of a slab in our DFT code, 5 runs (36 to 106 atoms): 90 to 565 s each on 16 vCPUs (Intel Xeon).", "r²SCAN+rVV10 single point of a slab in our DFT code, 5 runs (36 to 106 atoms): 71 to 963 s each on 16 vCPUs (Intel Xeon)."]}